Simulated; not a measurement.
{"film": "amorphous InGaZnO₄ of low density (5.24 g/cm³)", "defect": "an oxygen vacancy", "series": "Oxygen vacancies in amorphous InGaZnO₄ of low density (5.24 g/cm³), from site to site", "method": "Plane-wave PAW DFT in our DFT code, at the one k-point (¼, ¼, ¼) and at the film's own fixed lattice. r²SCAN found the structures, with the middle of a smooth cutoff at 330 eV in the searches and then at 540 eV. HSE06, DD-PBE0 and HISS are single points at those structures, at 510 eV. DD-PBE0 has 1/ε∞ = 0.307 of exact exchange, by the film's calculated ε∞, and HISS is a double range-separated hybrid. An even number of electrons was relaxed without spin, and then tested for a lower magnetic state in r²SCAN, but in the hybrids only at saddles with a narrow gap. \"HSE06, relaxed\" is no single point, but has each structure converged again in HSE06. At each charge DFT relaxed starting structures about the site, and for a full shell that stayed there a learned potential proposed more. The lowest form at the site was taken, which needn't be the lowest in the cell. Where hops were searched, it then settled, step by step, into any lower minimum that it reaches with its electrons kept, either over less than 0.2 eV or, if that minimum is no hop away, by a way no higher than its lowest hop. Values are for the settled form unless they say otherwise. A vacancy lies at that O site of the perfect film which is left over when all O are matched to those by the least movement, so it can move while trapped electrons stay on some of the same metals. An ionised one often settles at another site, and its main level then includes that move. Annealing, which wasn't done, would let an ionised one find lower sites and the glass close up further about it, and so raise its levels. A hop moves an O or H by over 1.5 Å to another site, or changes what an H is bonded to. It keeps any trapped electrons at every minimum and saddle on its way, and in r²SCAN has a barrier back of at least 0.15 eV. Its barrier is r²SCAN's highest saddle over the start, with no zero-point energy or correction for images. Where it has several, those within 0.1 eV of that one were tested too, and some lower ones, as where its prefactor is large. Its rate adds the waiting time over any of them that lengthens the wait by a quarter or more in some method. An untested one may still be the slowest. A rate is along that one way, and counts no time in any minimum but the start. A hop's end may fall further. A single hop may be undone, so these aren't the activation energies of diffusion. Climbing-image nudged elastic bands (NEBs) ran towards the likeliest neighbouring minima. A saddle was sought at each hump, and any that converged was relaxed down both sides, until saddles, or NEBs with no hump, joined the two ends, or a few rounds had run. The lowest hops found are given, with each sort of end in turn. Rates are from harmonic transition-state theory with quantum modes and no thermal expansion, times Skodje and Truhlar's tunnelling factor for a parabolic barrier. A prefactor is one saddle's rate divided by exp(−barrier/kT), so it includes the zero-point energy, which the barrier leaves out. Every method's rate has r²SCAN's prefactor, in which any other mode within 15 cm⁻¹ of zero counts as 15. The modes are the whole cell's, at the lower cutoff. Structures and charges are r²SCAN's. In, Ga and Zn count as bonded to O within 2.65, 2.35 and 2.5 Å, and to H within 2.45, 2.2 and 2.25. A bond to O is broken or made if it passes that by 0.15 Å on both sides. Coordinates are in Å from the O, the vacant site, the H or the middle of two H.", "film's_making": "The film is modelled by 8 cubic, periodic and stoichiometric cells of 168 atoms, with no surface and no hydrogen of their own. A learned potential cooled each from a melt, at 10 K/ps from 1,900 to 700 K, in a swollen box that it then released, which left it less dense, with wider voids. r²SCAN relaxed the cells to zero pressure, though a cube keeps a shear stress of about 1 GPa, and aged them: it put a vacancy (neutral, and +2) or a proton at each O, or a hydride beside each metal atom, relaxed, undid that and relaxed again, and kept any form that was over 0.04 eV lower with no O–O or metal–metal bond. A wider search can still find lower ones. A sputtered or ALD film isn't made so, and its structure may differ.", "known_errors": "At 34 sites r²SCAN's search was repeated with twice the effort and another seed. Of their 50 lowest barriers, 37 stayed within 0.05 eV. The rest moved by a median of 24%, and three several-fold, mostly as the defect began in another form. At the full cutoff and with opposite finite differences, 12 hops' r²SCAN prefactors moved by 0.08 of a decade (root mean square; 20%), but the harmonic approximation itself wasn't tested. Converged again in cells eight times as large, in r²SCAN at the lower cutoff, 61 barriers moved by 0.10 eV (root mean square; 12% of their mean), and most where the defect rearranges the film widely. Nine more had saddles whose filled level lay over r²SCAN's conduction edge or within 0.3 eV of it, and at least four of those ionised. Even with their electrons kept at the defect, the nine fell by 25% on average (17% in HSE06 at those structures), and two by over 75%. At the same structures, 31 r²SCAN barriers differed in VASP by 0.05 eV (root mean square; 6%). Against the RPA at the same structures, 36 barriers of defects with H were on average 12% lower in r²SCAN, and 7 to 8% in HSE06 and DD-PBE0, while HISS's scattered by 12%. For 24 of bare vacancies, the root mean square difference was 5% in HSE06 and DD-PBE0, 10% in r²SCAN and 14% in HISS. ", "lab_check": "We found no measured barrier or rate that is known to be this defect's, so these values are unchecked. Models of films' anneals and transistors' drift that were built on like calculations have missed their tests against measurements.", "cell": {"atoms": "In24 Ga24 Zn24 O96", "side_Å": 13.19, "film's_density_g/cm³": 5.24}, "site": "cell 5, site 151 (Ga2Zn), an O that was chosen at random, apart from its cell's others", "charges": [{"charge": "+2", "start": {"vacant_O_site_in_the_perfect_film": {"its_metals_(and_how_many_O_each_has)": "Ga at 1.84 Å (4 O), Ga at 1.84 Å (5 O), Zn at 2.04 Å (4 O)", "Bader_charge_e": -1.31, "electron's_potential_energy_over_the_mean_at_O_eV": -0.25}}, "search": "13 relaxations at neighbouring places, 25 NEBs and 29 saddles", "hops": [{"hop": "the vacancy moves", "saddles_on_the_way": 2, "film's_change": {"furthest_move": "O by 2.10 Å", "move_over_0.5_Å": "5 O, 1 Zn, 2 Ga and 1 In", "bonds_broken": "2 In–O, 2 Ga–O and 2 Zn–O", "bonds_made": "2 In–O, 1 Ga–O and 1 Zn–O"}, "saddle": {"its_unstable_mode_moves_most": "O", "moving_O's_metals": "Ga at 1.85 Å (4 O), Zn at 1.93 Å (4 O), In at 2.36 Å (6 O)", "atoms_within_3.5_Å_of_the_moving_O_xyz": "O 0.00 0.00 0.00; Ga -1.68 -0.77 -0.02; Zn 1.56 -1.11 -0.17; In -0.69 1.99 1.08; O -2.34 0.87 0.45; Zn -0.95 1.54 -1.90; O -1.64 -1.86 -1.57; O 3.10 -0.04 -0.14; O 1.19 2.75 1.02; O 1.25 -2.75 -1.04; In 2.57 1.96 -0.28; O -0.13 1.32 3.13; O -1.13 3.15 -0.91", "imaginary_wavenumber_cm⁻¹": 100}, "end": {"metals_about_the_emptied_site": "In2Zn2"}, "end_over_the_start_eV": {"r²SCAN": -0.89, "HSE06": -0.79, "DD-PBE0": -0.73, "HISS": -0.73, "HSE06, relaxed": -0.8}, "barrier_eV": {"r²SCAN": 0.71, "HSE06": 0.73, "DD-PBE0": 0.77, "HISS": 0.77, "HSE06, relaxed": 0.73}, "barrier's_range_across_methods": {"eV": 0.07, "percent_of_their_mean": 9}, "zero-point_change_eV": -0.02, "other_saddles_that_slow_it": [{"over_r²SCAN's_highest_eV": {"r²SCAN": -0.12, "HSE06": -0.12, "DD-PBE0": -0.14, "HISS": -0.18}, "imaginary_wavenumber_cm⁻¹": 55, "zero-point_change_eV": 0.0, "prefactor_THz": {"100 °C": 5.4, "250 °C": 5.9, "400 °C": 6.2}}], "rates": {"100 °C": {"prefactor_THz": 71.0, "log10_of_the_rate_per_second": {"r²SCAN": 4.2, "HSE06": 3.9, "DD-PBE0": 3.4, "HISS": 3.4, "HSE06, relaxed": 3.9}, "range_in_decades": 0.8}, "250 °C": {"prefactor_THz": 72.0, "log10_of_the_rate_per_second": {"r²SCAN": 6.8, "HSE06": 6.5, "DD-PBE0": 6.3, "HISS": 6.3, "HSE06, relaxed": 6.6}, "range_in_decades": 0.5}, "400 °C": {"prefactor_THz": 73.0, "log10_of_the_rate_per_second": {"r²SCAN": 8.2, "HSE06": 8.0, "DD-PBE0": 7.8, "HISS": 7.9, "HSE06, relaxed": 8.0}, "range_in_decades": 0.4}}, "notes": ["Its rates count the other saddle given too, while the barrier and the prefactor beside them are those of r²SCAN's highest alone. A height over it is from single points at both saddles, as the search left them, with spin tested only at a narrow gap. Relaxed HSE06 takes HSE06's."]}, {"hop": "the vacancy moves", "saddles_on_the_way": 3, "film's_change": {"furthest_move": "O by 3.51 Å", "move_over_0.5_Å": "9 O, 2 Ga and 2 Zn", "bonds_broken": "4 In–O, 4 Ga–O and 5 Zn–O", "bonds_made": "3 In–O, 2 Ga–O and 3 Zn–O"}, "saddle": {"its_unstable_mode_moves_most": "O", "moving_O's_metals": "Ga at 1.75 Å (4 O), Zn at 1.95 Å (4 O)", "atoms_within_3.5_Å_of_the_moving_O_xyz": "O 0.00 0.00 0.00; Ga -0.18 -0.88 1.51; Zn 0.49 -0.67 -1.77; O -0.81 0.71 -2.49; O 0.74 0.31 2.72; In 0.95 2.33 1.35; In 2.94 -0.14 -0.09; O 2.22 0.23 -1.95; Ga -2.39 -0.18 -1.80; O 2.12 -2.20 -0.06; O 0.45 2.98 -0.69; O -1.77 -0.80 2.57; In -1.55 2.83 -0.56; O -2.92 1.28 -0.84; In 1.28 2.07 -2.27; O 0.32 -2.52 2.15; O -1.07 2.77 1.60; O 2.83 1.89 0.50", "imaginary_wavenumber_cm⁻¹": 133}, "end": {"metals_about_the_emptied_site": "In2Zn2"}, "end_over_the_start_eV": {"r²SCAN": -1.02, "HSE06": -0.99, "DD-PBE0": -0.95, "HISS": -1.01, "HSE06, relaxed": -1.01}, "barrier_eV": {"r²SCAN": 0.9, "HSE06": 1.04, "DD-PBE0": 1.13, "HISS": 1.18, "HSE06, relaxed": 1.03}, "barrier's_range_across_methods": {"eV": 0.28, "percent_of_their_mean": 26}, "zero-point_change_eV": -0.07, "other_saddles_that_slow_it": [{"over_r²SCAN's_highest_eV": {"r²SCAN": -0.3, "HSE06": -0.44, "DD-PBE0": -0.52, "HISS": -0.63}, "imaginary_wavenumber_cm⁻¹": 72, "zero-point_change_eV": 0.0, "prefactor_THz": {"100 °C": 26.0, "250 °C": 30.0, "400 °C": 32.0}}, {"over_r²SCAN's_highest_eV": {"r²SCAN": -0.32, "HSE06": -0.43, "DD-PBE0": -0.5, "HISS": -0.6}, "imaginary_wavenumber_cm⁻¹": 55, "zero-point_change_eV": 0.0, "prefactor_THz": {"100 °C": 5.4, "250 °C": 5.9, "400 °C": 6.2}}], "rates": {"100 °C": {"prefactor_THz": 5600.0, "log10_of_the_rate_per_second": {"r²SCAN": 3.5, "HSE06": 1.7, "DD-PBE0": 0.5, "HISS": -0.2, "HSE06, relaxed": 1.8}, "range_in_decades": 3.8}, "250 °C": {"prefactor_THz": 4900.0, "log10_of_the_rate_per_second": {"r²SCAN": 6.7, "HSE06": 5.6, "DD-PBE0": 4.8, "HISS": 4.3, "HSE06, relaxed": 5.7}, "range_in_decades": 2.4}, "400 °C": {"prefactor_THz": 4700.0, "log10_of_the_rate_per_second": {"r²SCAN": 8.2, "HSE06": 7.7, "DD-PBE0": 7.1, "HISS": 6.8, "HSE06, relaxed": 7.8}, "range_in_decades": 1.4}}, "notes": ["Its prefactor is unusually large, as the modes are much softer at the saddle. The harmonic rate may be too high.", "Its rates count the other saddles given too, while the barrier and the prefactor beside them are those of r²SCAN's highest alone. A height over it is from single points at both saddles, as the search left them, with spin tested only at a narrow gap. Relaxed HSE06 takes HSE06's."]}, {"hop": "the vacancy moves", "saddles_on_the_way": 4, "film's_change": {"furthest_move": "O by 3.27 Å", "move_over_0.5_Å": "7 O, 2 Ga, 1 Zn and 2 In", "bonds_broken": "3 In–O, 3 Ga–O and 2 Zn–O", "bonds_made": "3 In–O, 1 Ga–O and 2 Zn–O"}, "saddle": {"its_unstable_mode_moves_most": "O", "moving_O's_metals": "Ga at 1.77 Å (4 O), In at 2.16 Å (6 O)", "atoms_within_3.5_Å_of_the_moving_O_xyz": "O 0.00 0.00 0.00; Ga 0.65 -1.22 1.10; In -0.66 1.71 -1.15; O -0.01 -0.04 -2.78; O 2.40 -0.40 1.40; O -0.87 -1.39 2.32; O 1.22 2.44 -0.87; Ga -1.58 -1.00 -2.18; In 2.08 1.77 0.93; O -2.31 0.60 -1.73; Zn 1.54 -1.16 -2.91", "imaginary_wavenumber_cm⁻¹": 166}, "end": {"metals_about_the_emptied_site": "In2GaZn"}, "end_over_the_start_eV": {"r²SCAN": -1.09, "HSE06": -1.09, "DD-PBE0": -1.08, "HISS": -1.17, "HSE06, relaxed": -1.1}, "barrier_eV": {"r²SCAN": 1.07, "HSE06": 1.17, "DD-PBE0": 1.25, "HISS": 1.29, "HSE06, relaxed": 1.17}, "barrier's_range_across_methods": {"eV": 0.22, "percent_of_their_mean": 18}, "zero-point_change_eV": -0.03, "rates": {"100 °C": {"prefactor_THz": 52.0, "log10_of_the_rate_per_second": {"r²SCAN": -0.7, "HSE06": -2.1, "DD-PBE0": -3.2, "HISS": -3.6, "HSE06, relaxed": -2.1}, "range_in_decades": 2.9}, "250 °C": {"prefactor_THz": 49.0, "log10_of_the_rate_per_second": {"r²SCAN": 3.4, "HSE06": 2.4, "DD-PBE0": 1.6, "HISS": 1.3, "HSE06, relaxed": 2.4}, "range_in_decades": 2.1}, "400 °C": {"prefactor_THz": 47.0, "log10_of_the_rate_per_second": {"r²SCAN": 5.7, "HSE06": 4.9, "DD-PBE0": 4.3, "HISS": 4.1, "HSE06, relaxed": 4.9}, "range_in_decades": 1.6}}}]}, {"charge": "0", "start": {"vacant_O_site_in_the_perfect_film": {"its_metals_(and_how_many_O_each_has)": "Ga at 1.84 Å (4 O), Ga at 1.84 Å (5 O), Zn at 2.04 Å (4 O)", "Bader_charge_e": -1.31, "electron's_potential_energy_over_the_mean_at_O_eV": -0.25}, "trapped_electrons": {"of_the_highest_filled_level": "Ga with 3 O has 29% (and gains 0.92 e), Zn with 3 O has 17% (and gains 0.31 e)", "closest_of_those_metals": "Ga–Zn at 2.44 Å, against 3.32 in the perfect film"}}, "search": "14 relaxations at neighbouring places, 18 NEBs and 23 saddles", "ionising": "It can give electrons to the conduction band. In r²SCAN the lowest such way found has its top 1.28 eV over the start. That is only an upper bound, and has no rate, since the band lies well over its true edge at this k-point. That way is lower than any hop that was found at this charge, so in r²SCAN it would probably ionise first.", "hops": [{"hop": "the vacancy moves", "saddles_on_the_way": 5, "film's_change": {"furthest_move": "O by 3.05 Å", "move_over_0.5_Å": "8 O, 2 Ga, 2 Zn and 1 In", "bonds_broken": "4 In–O, 2 Ga–O and 3 Zn–O", "bonds_made": "3 In–O, 2 Ga–O and 2 Zn–O"}, "saddle": {"its_unstable_mode_moves_most": "O", "moving_O's_metals": "Ga at 1.94 Å (4 O), Ga at 1.96 Å (4 O), In at 2.25 Å (5 O)", "atoms_within_3.5_Å_of_the_moving_O_xyz": "O 0.00 0.00 0.00; Ga -0.54 0.27 -1.84; Ga 1.94 -0.27 -0.08; In -1.94 -0.10 1.14; O -2.15 -0.68 -1.73; O -1.41 -2.16 1.36; O 2.16 -1.35 1.47; O -1.09 2.02 -1.87; O 0.83 3.00 0.76; In 0.46 -2.12 2.37; O -2.13 2.10 1.17; O 0.46 -3.34 -0.44; O 3.20 1.05 0.74; Zn 1.18 2.12 2.46; Zn 2.21 0.42 -2.63", "imaginary_wavenumber_cm⁻¹": 71}, "end": {"trapped_electrons": {"of_the_highest_filled_level": "Zn with 3 O has 20% (and gains 0.48 e), In with 4 O has 18% (and gains 0.56 e)", "closest_of_those_metals": "Zn–In at 2.91 Å, against 3.58 in the perfect film"}, "metals_about_the_emptied_site": "In2GaZn"}, "end_over_the_start_eV": {"r²SCAN": 0.48, "HSE06": 0.36, "DD-PBE0": 0.37, "HISS": 0.33, "HSE06, relaxed": 0.35}, "barrier_eV": {"r²SCAN": 2.04, "HSE06": 2.19, "DD-PBE0": 2.37, "HISS": 2.55, "HSE06, relaxed": 2.2}, "barrier's_range_across_methods": {"eV": 0.5, "percent_of_their_mean": 22}, "zero-point_change_eV": -0.07, "rates": {"100 °C": {"prefactor_THz": 2400.0, "log10_of_the_rate_per_second": {"HSE06": -14.2, "DD-PBE0": -16.6, "HISS": -19.0}, "range_in_decades": 4.9}, "250 °C": {"prefactor_THz": 2100.0, "log10_of_the_rate_per_second": {"HSE06": -5.7, "DD-PBE0": -7.5, "HISS": -9.2}, "range_in_decades": 3.5}, "400 °C": {"prefactor_THz": 2000.0, "log10_of_the_rate_per_second": {"HSE06": -1.1, "DD-PBE0": -2.4, "HISS": -3.8}, "range_in_decades": 2.7}}, "notes": ["At the saddle, in r²SCAN and relaxed HSE06, the highest filled level lies over the conduction edge or within 0.3 eV of it, so in a larger cell the band may take its electrons.", "Its prefactor is unusually large, as the modes are much softer at the saddle. The harmonic rate may be too high, or another of its saddles may limit it."]}]}], "note_on_the_runs": "A run of rough relaxations has up to four, with the time of all and the steps of the longest.", "run_times": ["rough r²SCAN relaxations of a search, in our DFT code, 7 runs (167 atoms): 136 to 557 s each on 8 vCPUs (AMD EPYC).", "rough r²SCAN bands, with their saddles and descents, in our DFT code, 43 runs (167 atoms): 223 to 6,643 s each on 4 vCPUs (AMD EPYC, Intel Xeon).", "r²SCAN saddle search and single point, in our DFT code, 5 runs (167 atoms): 206 to 838 s each on 8 vCPUs (AMD EPYC, Intel Xeon).", "single points in HSE06, DD-PBE0, HISS, with the search for lower states, in our DFT code, 6 runs (167 atoms): 42 to 106 s each on one H100.", "HSE06 saddle search and single point, in our DFT code, 4 runs (167 atoms): 30 to 37 s each on one H100.", "r²SCAN relaxation and single point, in our DFT code, 4 runs (167 atoms): 276 to 659 s each on 8 vCPUs (AMD EPYC, Intel Xeon).", "single points in HSE06, DD-PBE0, HISS, with the search for lower states, in our DFT code, 2 runs (167 atoms): 41 to 42 s each on one H200.", "HSE06 relaxation and single point, in our DFT code, 2 runs (167 atoms): 21 to 31 s each on one H200.", "the whole cell's rough r²SCAN force constants, by finite differences, in our DFT code, 8 runs (167 atoms): 189 to 235 s each on one H100.", "HSE06 relaxation and single point, in our DFT code, 2 runs (167 atoms): 23 to 24 s each on one H100.", "rough r²SCAN relaxations of a search, in our DFT code (167 atoms): 185 s on 4 vCPUs (AMD EPYC).", "single points in r²SCAN, HSE06, DD-PBE0, HISS, with the search for lower states, in our DFT code, 4 runs (167 atoms): 41 to 63 s each on one H100."]}